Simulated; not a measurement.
{"series": "Two layers of WS₂, parallel", "what_changes": "the vertical field", "about": "These values are gathered from the members' own records, and the series may have further members that aren't given here. A pair of members is compared in the methods that have both. The methods disagree on it if two put it in opposite orders, each by more than any stated margin, and it's otherwise too close to tell if one is within that margin. Signs are counted likewise. A percentage is null where the mean size is within the margin. Agreement between methods doesn't show that they're right.", "quantities": [{"quantity": "the gap in the first hollow (AbA BcB), in eV", "methods_and_checks": ["Plane-wave PAW DFT in VASP, for free-standing layers with static nuclei, each in its method's own structure. Any values in HSE06 or the RPA are instead single points on the r²SCAN+rVV10 structures. Each layer's type of structure is assumed, and it may never have been made in that form. A stacking's letters are its planes' sites from the bottom, with capitals for the anions and a space between layers. A step is the electrostatic potential in the vacuum above less that below. The response to a field wasn't checked against measurements. The atoms are held."], "members": [{"member": "−2 V/nm", "r²SCAN+rVV10": 1.438, "LDA": 1.342, "HSE06": 1.823}, {"member": "−1 V/nm", "r²SCAN+rVV10": 1.505, "LDA": 1.346}, {"member": "−0.4 V/nm", "r²SCAN+rVV10": 1.537, "LDA": 1.342}, {"member": "0 V/nm", "r²SCAN+rVV10": 1.513, "LDA": 1.338, "HSE06": 1.912}, {"member": "+0.4 V/nm", "r²SCAN+rVV10": 1.487, "LDA": 1.331}, {"member": "+1 V/nm", "r²SCAN+rVV10": 1.446, "LDA": 1.318}, {"member": "+2 V/nm", "r²SCAN+rVV10": 1.371, "LDA": 1.288, "HSE06": 1.763}], "agreement": {"margin": 0.003, "all methods": {"on_each_member's_sign": {"agree": 7, "disagree": 0}, "on_each_pair's_order": {"agree": 15, "disagree": 5}}, "LDA against r²SCAN+rVV10": {"on_each_member's_sign": {"agree": 7, "disagree": 0}, "on_each_pair's_order": {"agree": 15, "disagree": 5}, "mean_difference": -0.142, "mean_absolute_difference_as_percent_of_the_mean_size": 9.6, "mean_absolute_difference_in_changes_between_members_as_percent_of_their_mean_size": 74.3}, "HSE06 against r²SCAN+rVV10": {"on_each_member's_sign": {"agree": 3, "disagree": 0}, "on_each_pair's_order": {"agree": 3, "disagree": 0}, "mean_difference": 0.392, "mean_absolute_difference_as_percent_of_the_mean_size": 27.2, "mean_absolute_difference_in_changes_between_members_as_percent_of_their_mean_size": 9.9}}}, {"quantity": "the energy of the bridge over the first hollow (AbA BcB), in meV per cell"}]}